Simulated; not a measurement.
{"series": "Adsorption of the compounds MCl5 on bare CoSi₂(111), ending in a Si–Co–Si trilayer", "what_changes": "the central atom M", "about": "These values are gathered from the members' own records, and the series may have further members that aren't given here. A pair of members is compared in the methods that have both. The methods disagree on it if two put it in opposite orders, each by more than any stated margin, and it's otherwise too close to tell if one is within that margin. Signs are counted likewise. A percentage is null where the mean size is within the margin. Agreement between methods doesn't show that they're right.", "quantities": [{"quantity": "adsorption energy, in eV", "methods_and_checks": ["Plane-wave PAW DFT, with one adsorbate in a periodic slab's cell. A learned potential proposed the poses, r²SCAN+rVV10 relaxed the best, and the other functionals took its lowest structure, which they relaxed again on metals and left as it was elsewhere, so another form may be lower in them. Each value is for the lowest structure found in which the adsorbate stays whole, counted from the clean slab and the free adsorbate, and is negative for binding. A member that reacted in every start, or in effect in its lowest structure, is missing. Reactions weren't searched for and no barrier was calculated, so a member with no remark on a lower product may be only metastable too. Members can also differ in their cell, as each one's coverage shows, and unlike surfaces in their slab's thickness and in how fully they're ended."], "members": [{"member": "NbCl5", "note": "0.9 per nm²; Nb bonded to the surface's Co at 2.74 Å, with 1 Nb–Cl bond much stretched; the search also met a lower product of a reaction, at -3.08 eV in r²SCAN+rVV10; its class is unchecked against measurements; its own record has a doubt", "r²SCAN+rVV10": -2.05, "rev-vdW-DF2": -1.59, "vdW-DF2": 0.18}, {"member": "MoCl5", "note": "0.9 per nm²; Mo bonded to the surface's Si at 2.62 Å; the search also met a lower product of a reaction, at -5.16 eV in r²SCAN+rVV10; its class is unchecked against measurements", "r²SCAN+rVV10": -3.39, "rev-vdW-DF2": -2.66, "vdW-DF2": -1.45}, {"member": "TaCl5", "note": "0.9 per nm²; Ta bonded to the surface's Co at 2.58 Å; the search also met a lower product of a reaction, at -1.91 eV in r²SCAN+rVV10; its class is unchecked against measurements", "r²SCAN+rVV10": -1.51, "rev-vdW-DF2": -1.25, "vdW-DF2": -0.28}, {"member": "WCl5", "note": "0.9 per nm²; W bonded to the surface's Co at 2.44 Å; the search also met a lower product of a reaction, at -4.73 eV in r²SCAN+rVV10; its class is unchecked against measurements", "r²SCAN+rVV10": -2.41, "rev-vdW-DF2": -2.05, "vdW-DF2": -1.02}], "agreement": {"margin": 0.05, "all methods": {"on_each_member's_sign": {"agree": 3, "disagree": 1}, "on_each_pair's_order": {"agree": 5, "disagree": 1}}, "rev-vdW-DF2 against r²SCAN+rVV10": {"on_each_member's_sign": {"agree": 4, "disagree": 0}, "on_each_pair's_order": {"agree": 6, "disagree": 0}, "mean_difference": 0.453, "mean_absolute_difference_as_percent_of_the_mean_size": 19.3, "mean_absolute_difference_in_changes_between_members_as_percent_of_their_mean_size": 25.2}, "vdW-DF2 against r²SCAN+rVV10": {"on_each_member's_sign": {"agree": 3, "disagree": 1}, "on_each_pair's_order": {"agree": 5, "disagree": 1}, "mean_difference": 1.7, "mean_absolute_difference_as_percent_of_the_mean_size": 72.5, "mean_absolute_difference_in_changes_between_members_as_percent_of_their_mean_size": 59.2}}}]}